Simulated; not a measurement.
{"formula": "RbRh3S5", "space_group": "C2/m", "property": "effective masses", "method": {"name": "r²SCAN without spin–orbit coupling or phonons, as the bare bands' conductivity masses, averaged over each edge's carriers at 300 K", "program": "The DFT code and BoltzTraP2 26.3.1", "known_error": "We have no test on the edges of a gap that may lie between d levels, whose masses depend strongly on the functional."}, "notes": ["A carrier's mass is the harmonic mean over directions.", "The distance to the next band is the least at one k-point, among the states within 0.1 eV of the edge.", "Coordinates of k are in the reciprocal axes of the conventional cell."], "caution": "Some of these results are doubtful; see the notes after them.", "values": {"electron_mass_mₑ": 1.6, "electron_masses_by_direction_mₑ": {"at 10° from the normal to the ab plane": 1.0, "along b": 1.4, "at 10° from a": 12}, "electron_density_of_states_mass_mₑ": 3.1, "effective_density_of_conduction_states_at_300_K_per_cm3": 1.4e+20, "conduction_bottom_at": "near k = (0, 0.38, 0.49)", "distance_to_the_next_conduction_band_eV": 0.12, "hole_mass_mₑ": 2.5, "hole_masses_by_direction_mₑ": {"at 10° from the normal to the ab plane": 1.6, "at 10° from a": 2.8, "along b": 4.1}, "hole_density_of_states_mass_mₑ": 4.5, "effective_density_of_valence_states_at_300_K_per_cm3": 2.4e+20, "valence_top_at": "near k = (0.24, 0.12, −0.58)", "distance_to_the_next_valence_band_eV": 0.15}, "structure": {"cell": {"a": 19.154, "b": 3.554, "c": 12.262, "beta": 123.3}, "sites": [["Rb", "4i", 0.2471, 0, 0.3301], ["Rh", "2a", 0, 0, 0], ["Rh", "2c", 0, 0, 0.5], ["Rh", "4i", 0.3383, 0, 0.1141], ["Rh", "4i", 0.4812, 0, 0.7286], ["S", "4i", 0.0701, 0, 0.8888], ["S", "4i", 0.0898, 0, 0.4156], ["S", "4i", 0.2424, 0, 0.8893], ["S", "4i", 0.4198, 0, 0.8524], ["S", "4i", 0.4314, 0, 0.3517]], "relaxed_in": "r²SCAN", "starting_structure": "a guess, made by putting other elements into another crystal's structure, and relaxing or resizing it with learned potentials"}, "ground_state": {"method": "r²SCAN", "program": "dft", "energy_above_hull_meV_per_atom": 0, "magnetic_order": "none"}, "notes_on_the_results": {"notes": ["The gap of these bands, 0.36 eV, is well under HSE06's with spin–orbit coupling, 1.16, but HSE06 can overstate the gaps of such compounds, so either may be the nearer.", "The remaining notes are on the crystal's structure and ground state.", "In r²SCAN, a gap as narrow as this crystal's is often half the real one, or less."]}, "run_times": {"this_property": ["r²SCAN single point with band energies, 5 runs (18 atoms, 81 k-points): from 13 s (bands at 260 k-points) to 45 s (bands at 320 k-points) on 16 vCPUs, summing to 2.4 min.", "r²SCAN single point with band energies (18 atoms, 81 k-points, bands at 2 k-points): 25 s on 4 vCPUs (Intel Xeon).", "BoltzTraP2, band interpolation and Boltzmann transport (18 atoms, 6 bands, 554 irreducible k-points): 6 s on 4 vCPUs (AMD EPYC).", "Together these used 40 vCPU-minutes."]}}